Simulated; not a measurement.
{"material": "P-4m2 Ga₂AsP(112) [zincblende (110)] on Pnma YScO₃(100)", "family": "junctions of semiconductors and insulators", "design": {"substrate": "YScO3", "film": "Ga2AsP", "fit": 1}, "method": "One abrupt interface between two stoichiometric slabs in vacuum, at 0 K, with the film strained to the substrate. Indices are on the axes of each space group's standard setting. Each crystal was relaxed beforehand in r²SCAN+rVV10 in VASP. The learned potential PET-MAD ranked its faces and endings, and with D3 chose the arrangement, and but for magnetic metals and some other magnets set the film's thinning and inner displacements and each slab's far face, which DFT holds as they are. r²SCAN+rVV10 in our DFT code (PAW, 480 eV, dipole correction) relaxed up to 6 Å on each side of the interface, and the same atoms of each slab alone, for up to three pairs of endings. The values are those of the pair with the highest work of separation less the cost of its two cuts, which is the potential's less what the bare slabs gain in DFT. Band edges are those of the unstrained bulk crystals in HSE06, plus any spin–orbit shift from r²SCAN in VASP, lined up by the atoms' potentials in each slab's middle, and followed to the interface along any field there.", "check_against_measurements": {"summary": "The valence offsets were compared with published measurements on 103 pairs, whatever face was measured, and the conduction offsets on 40, many of them derived from measured gaps. They were 0.91 and 0.93 eV off (root mean square). Half of the valence offsets were within 0.38 eV, but 19 missed by over 1 eV, and the worst by 3.9 eV. Sorted afterwards, those with a face that is said to be made neutral by a partly filled plane, or with a warning of a field, did no better than predicting no change, and those with a gap of over 6 eV were about 1.2 eV off. The work and the dipole are unchecked. About a fifth of the library was added after this comparison: most of its magnets, ordered alloys and semimetals, every crystal of over 24 atoms, and those with Pr, Nd or a noble gas.", "properties": {"valence offset": {"bar": "missed, with a mean error in a change of 0.92 eV, against a bar of 0.35 and 1.76 for predicting no change", "least_change_taken_as_resolved": "0.95 eV"}, "conduction offset": {"bar": "missed, with a mean error in a change of 0.70 eV, against a bar of 0.35 and 1.42 for predicting no change", "least_change_taken_as_resolved": "0.95 eV"}}}, "warnings": ["Ga₂AsP is a small ordered cell, which stands for a crystal whose mixed atoms are usually disordered. Its gap and band edges may differ from a random one's by a few tenths of an eV.", "Nothing tests how far the two crystals would react in time, or whether this interface could be grown. Other faces, endings or oxygen contents can give very different values."], "substrate": {"formula": "YScO3", "space_group": "Pnma", "lattice_lengths_A": [5.715, 7.888, 5.417], "face": "(100)", "cells_in_the_ending": 1, "outer_planes_before_relaxing": "O₂, YO at 0.8 Å, Sc₂ at 1.1 Å, YO at 1.4 Å", "on_the_relaxed_bare_face": "each element's outermost atom lies at a depth of 0.0 Å for O, 0.7 Å for Y and 0.9 Å for Sc", "hse06_gap_eV": 6.3, "r2scan_rvv10_gap_without_spin_orbit_coupling_eV": 5.03, "spin_orbit_coupling_included": true, "bare_ionisation_energy_eV": 7.09, "bare_electron_affinity_eV": 0.79}, "film": {"formula": "Ga2AsP", "space_group": "P-4m2", "lattice_lengths_A": [3.912, 3.912, 5.561], "face": "(112)", "cells_in_the_ending": 1, "outer_planes_before_relaxing": "Ga₂AsP, Ga₂AsP at 2.0 Å", "on_the_relaxed_bare_face": "each element's outermost atom lies at a depth of 0.0 Å for As, 0.1 Å for P and 0.7 Å for Ga", "note": "The lattice lengths are the unstrained crystal's, and the bare levels the strained film's.", "hse06_gap_eV": 1.76, "r2scan_rvv10_gap_without_spin_orbit_coupling_eV": 1.45, "spin_orbit_coupling_included": true, "bare_ionisation_energy_eV": 5.37, "bare_electron_affinity_eV": 3.61}, "fit": "1 cell of Ga₂AsP(112) on 1 of YScO₃(100), with [1-10] along [001], in 42.7 Å² and 118 atoms; the film is strained by +0.6% and −2.1% in the plane and +0.8% along its normal", "values": {"valence_offset_eV": 3.14, "conduction_offset_eV": -1.4, "work_of_separation_J_per_m2": 1.36, "shortest_distance_across_A": 1.93, "interface_dipole_eV": 1.42, "alignment": "straddling (type I), with the lower conduction edge in Ga₂AsP and the higher valence edge in Ga₂AsP"}, "standard_errors": {}, "definitions": {"valence_offset_eV": "The film's valence edge less the substrate's.", "conduction_offset_eV": "The film's conduction edge less the substrate's.", "work_of_separation_J_per_m2": "The energy to part the interface into two relaxed slabs, with the film still strained.", "shortest_distance_across_A": "The shortest distance between an atom of the substrate and one of the film.", "interface_dipole_eV": "How far joining raises the film's levels against the substrate's, from where a common vacuum level puts them."}, "search": ["the learned potential PET-MAD, with D3's dispersion, relaxed 32 placings, and has a work of separation of 1.42 J/m² for this one", "YScO₃ ends, before relaxing and in one cell of its face, in O₂, YO at 0.8 Å, Sc₂ at 1.1 Å, YO at 1.4 Å", "Ga₂AsP ends, before relaxing and in one cell of its face, in Ga₂AsP, Ga₂AsP at 2.0 Å", "Ga₂AsP's indices are on its ordered cell's axes, and its (112) is the (110) face of its parent zincblende"], "other_endings": [], "bonding": "shortest distance across 1.93 Å (Ga–O, the film's atom first); contacts within 1.17 times their covalent radii and 0.7 Å of both atoms' shortest: Ga–O 4.7 per nm² at 1.93 Å, As–Y 2.3 per nm² at 2.83 Å, P–Y 2.3 per nm² at 3.36 Å", "structure": {"cell_A": [[5.417, 0.0, 0.0], [0.0, 7.888, 0.0], [0.0, 0.0, 56.0]], "symbols": "O O Y O Sc Sc O Y O O O O Y O Sc Sc O Y O O O O Y O Sc Sc O Y O O O O Y O Sc Sc O Y O O O O Y O Sc Sc O Y O O O O Y O Sc Sc O Y O O O O Y O Sc Sc O Y O O Ga As P Ga Ga As P Ga Ga As P Ga Ga As P Ga Ga As P Ga Ga As P Ga Ga As P Ga Ga As P Ga Ga As P Ga Ga As P Ga Ga As P Ga Ga As P Ga", "substrate_atoms": 70, "positions_from_the_learned_potential_A": [[3.43, 3.81, 6.73], [3.43, 0.14, 6.73], [2.8, 5.92, 7.41], [0.57, 1.97, 7.18], [5.25, 0.12, 7.59], [5.25, 3.83, 7.59], [4.91, 5.92, 7.74], [2.65, 1.98, 7.74], [1.57, 4.49, 8.69], [1.57, 7.35, 8.69], [4.4, 3.44, 9.33], [4.4, 0.51, 9.34], [0.15, 5.92, 10.0], [1.99, 1.97, 10.01], [2.67, 0.02, 10.37], [2.67, 3.92, 10.37], [3.39, 5.92, 10.62], [5.3, 1.97, 10.76], [1.04, 4.48, 11.52], [1.05, 7.35, 11.52], [3.73, 3.41, 12.13], [3.73, 0.53, 12.13], [2.61, 5.92, 12.87], [0.7, 1.97, 12.9], [0.0, 0.0, 13.23], [0.0, 3.94, 13.23], [4.71, 5.92, 13.56], [2.81, 1.97, 13.59], [1.68, 4.48, 14.33], [1.68, 7.36, 14.33], [4.39, 3.41, 14.99], [4.39, 0.53, 14.99], [0.1, 5.92, 15.72], [2.01, 1.97, 15.76], [2.71, 0.0, 16.09], [2.71, 3.94, 16.09], [3.41, 5.92, 16.41], [5.31, 1.97, 16.45], [1.03, 4.48, 17.19], [1.03, 7.36, 17.19], [3.73, 3.41, 17.84], [3.73, 0.53, 17.84], [2.61, 5.92, 18.58], [0.7, 1.97, 18.62], [0.0, 0.0, 18.95], [0.0, 3.94, 18.95], [4.71, 5.92, 19.27], [2.81, 1.97, 19.31], [1.68, 4.48, 20.05], [1.68, 7.36, 20.05], [4.4, 3.42, 20.69], [4.39, 0.54, 20.68], [0.09, 5.91, 21.49], [2.04, 1.98, 21.52], [2.73, 7.87, 21.75], [2.72, 3.95, 21.75], [3.36, 5.92, 22.06], [5.3, 1.98, 22.14], [1.08, 4.43, 22.92], [1.08, 7.41, 22.9], [3.79, 3.45, 23.52], [3.81, 0.52, 23.49], [2.67, 5.88, 24.26], [0.56, 1.97, 24.29], [0.05, 7.81, 24.61], [0.04, 4.02, 24.66], [4.83, 5.93, 24.47], [2.64, 1.96, 24.7], [1.87, 4.12, 25.61], [1.9, 7.63, 25.57], [0.3, 5.89, 48.59], [1.42, 3.86, 49.27], [1.38, 7.87, 49.15], [0.21, 1.9, 48.56], [2.58, 7.88, 47.1], [3.92, 5.85, 47.01], [3.93, 1.93, 46.97], [2.55, 3.85, 47.07], [5.31, 1.94, 45.04], [1.25, 7.82, 45.04], [1.24, 3.89, 45.05], [5.29, 5.83, 44.98], [2.57, 3.91, 43.1], [3.93, 1.91, 43.06], [3.92, 5.85, 43.06], [2.57, 7.8, 43.02], [5.28, 5.87, 41.12], [1.23, 3.87, 41.08], [1.21, 7.82, 41.08], [5.28, 1.87, 41.04], [2.57, 7.83, 39.14], [3.93, 5.83, 39.1], [3.92, 1.89, 39.1], [2.57, 3.84, 39.06], [5.28, 1.9, 37.17], [1.23, 7.79, 37.13], [1.21, 3.85, 37.13], [5.28, 5.8, 37.09], [2.57, 3.87, 35.19], [3.93, 1.87, 35.15], [3.92, 5.81, 35.15], [2.57, 7.76, 35.11], [5.28, 5.83, 33.21], [1.23, 3.83, 33.17], [1.21, 7.77, 33.17], [5.28, 1.83, 33.13], [2.56, 7.82, 31.22], [3.91, 5.81, 31.25], [3.93, 1.86, 31.19], [2.58, 3.79, 31.16], [5.28, 1.9, 29.24], [1.21, 7.78, 29.21], [1.2, 3.83, 29.24], [5.27, 5.77, 29.27], [2.62, 3.99, 27.37], [4.05, 1.9, 27.14], [4.1, 5.76, 27.3], [2.72, 7.66, 27.31]], "relaxed_positions_A": [[3.43, 3.81, 6.73], [3.43, 0.14, 6.73], [2.8, 5.92, 7.41], [0.57, 1.97, 7.18], [5.25, 0.12, 7.59], [5.25, 3.83, 7.59], [4.91, 5.92, 7.74], [2.65, 1.98, 7.74], [1.57, 4.49, 8.69], [1.57, 7.35, 8.69], [4.4, 3.44, 9.33], [4.4, 0.51, 9.34], [0.15, 5.92, 10.0], [1.99, 1.97, 10.01], [2.67, 0.02, 10.37], [2.67, 3.92, 10.37], [3.39, 5.92, 10.62], [5.3, 1.97, 10.76], [1.04, 4.48, 11.52], [1.05, 7.35, 11.52], [3.73, 3.41, 12.13], [3.73, 0.53, 12.13], [2.61, 5.92, 12.87], [0.7, 1.97, 12.9], [0.0, 0.0, 13.23], [0.0, 3.94, 13.23], [4.71, 5.92, 13.56], [2.81, 1.97, 13.59], [1.68, 4.48, 14.33], [1.68, 7.36, 14.33], [4.39, 3.41, 14.99], [4.39, 0.53, 14.99], [0.1, 5.92, 15.72], [2.01, 1.97, 15.76], [2.71, 0.0, 16.09], [2.71, 3.94, 16.09], [3.41, 5.92, 16.41], [5.31, 1.97, 16.45], [1.03, 4.48, 17.19], [1.03, 7.36, 17.19], [3.73, 3.41, 17.84], [3.73, 0.53, 17.84], [2.61, 5.92, 18.58], [0.7, 1.97, 18.62], [0.0, 0.0, 18.95], [0.0, 3.94, 18.95], [4.71, 5.92, 19.27], [2.81, 1.97, 19.31], [1.68, 4.48, 20.05], [1.68, 7.36, 20.05], [4.4, 3.42, 20.69], [4.39, 0.54, 20.67], [0.09, 5.91, 21.51], [2.03, 1.97, 21.52], [2.73, 7.88, 21.75], [2.72, 3.95, 21.76], [3.35, 5.91, 22.05], [5.3, 1.98, 22.15], [1.08, 4.42, 22.93], [1.08, 7.42, 22.9], [3.78, 3.45, 23.53], [3.81, 0.52, 23.49], [2.66, 5.88, 24.25], [0.56, 1.97, 24.28], [0.05, 7.82, 24.62], [0.03, 4.02, 24.67], [4.83, 5.93, 24.41], [2.63, 1.96, 24.71], [1.86, 4.12, 25.61], [1.9, 7.63, 25.57], [0.34, 5.89, 48.6], [1.46, 3.86, 49.28], [1.42, 7.88, 49.15], [0.25, 1.91, 48.56], [2.62, 7.88, 47.11], [3.96, 5.86, 47.01], [3.96, 1.93, 46.97], [2.58, 3.85, 47.07], [5.35, 1.95, 45.05], [1.29, 7.82, 45.05], [1.27, 3.89, 45.06], [5.32, 5.83, 44.99], [2.61, 3.91, 43.11], [3.97, 1.91, 43.07], [3.95, 5.86, 43.07], [2.61, 7.8, 43.03], [5.31, 5.87, 41.13], [1.26, 3.87, 41.09], [1.25, 7.82, 41.09], [5.32, 1.88, 41.05], [2.61, 7.83, 39.15], [3.97, 5.84, 39.11], [3.95, 1.89, 39.11], [2.61, 3.84, 39.07], [5.31, 1.91, 37.18], [1.26, 7.8, 37.13], [1.25, 3.85, 37.14], [5.32, 5.8, 37.09], [2.61, 3.87, 35.2], [3.97, 1.87, 35.16], [3.95, 5.82, 35.16], [2.61, 7.76, 35.12], [5.31, 5.83, 33.22], [1.26, 3.83, 33.18], [1.25, 7.78, 33.18], [5.32, 1.84, 33.14], [2.59, 7.82, 31.23], [3.95, 5.81, 31.23], [3.96, 1.85, 31.2], [2.62, 3.79, 31.17], [5.31, 1.89, 29.25], [1.26, 7.78, 29.2], [1.24, 3.82, 29.24], [5.32, 5.76, 29.25], [2.65, 3.96, 27.36], [4.11, 1.9, 27.12], [4.14, 5.74, 27.26], [2.76, 7.66, 27.29]], "largest_force_eV_per_A": 0.05}, "run_times": ["structure search with the learned potential PET-MAD and D3 (118 atoms): 382 s on 16 vCPUs (AMD EPYC).", "r²SCAN+rVV10 potentials and edges of a bulk crystal in our DFT code, 2 runs (4 to 20 atoms): 7 to 13 s each on 16 vCPUs (AMD EPYC, Intel Xeon).", "HSE06 band edges of a bulk crystal in our DFT code (20 atoms): 14 s on 60 vCPUs (AMD EPYC).", "HSE06 band edges of a bulk crystal in our DFT code (4 atoms): 6 s on 16 vCPUs (AMD EPYC).", "r²SCAN+rVV10 relaxation of a slab in our DFT code, 3 runs (48 to 118 atoms): 44 to 569 s each on 16 vCPUs (AMD EPYC, Intel Xeon).", "r²SCAN+rVV10 single point of a slab in our DFT code, 3 runs (48 to 118 atoms): 33 to 161 s each on 16 vCPUs (AMD EPYC, Intel Xeon)."]}